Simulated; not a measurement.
{"formula": "FrNi2Se3", "space_group": "R-3m", "property": "effective masses", "method": {"name": "r²SCAN+rVV10 without spin–orbit coupling or phonons, as the bare bands' conductivity masses, averaged over each edge's carriers at 300 K", "program": "The DFT code and BoltzTraP2 26.3.1"}, "notes": ["A carrier's mass is the harmonic mean over directions.", "The distance to the next band is the least at one k-point, among the states within 0.1 eV of the edge.", "Coordinates of k are in the reciprocal axes of the conventional cell.", "The remaining notes are on the crystal's structure and ground state.", "Rough estimates, from structures that learned potentials relaxed, put some other structures of this formula higher, and DFT didn't calculate them.", "Nearly all the compounds of Fr from which the hull is built are copies of like elements' compounds, so a missing competing phase is likelier than usual."], "caution": "Some of these results are doubtful; see the notes after them.", "values": {"electron_mass_mₑ": 0.42, "electron_masses_by_direction_mₑ": {"in the ab plane": 0.32, "along c": 1.1}, "electron_density_of_states_mass_mₑ": 0.97, "effective_density_of_conduction_states_at_300_K_per_cm3": 2.4e+19, "conduction_bottom_at": "zone-boundary point k = (0, 0.5, 1)", "distance_to_the_next_conduction_band_eV": 0.5, "hole_mass_mₑ": 3.3, "hole_masses_by_direction_mₑ": {"in the ab plane": 2.5, "along c": 8.8}, "hole_density_of_states_mass_mₑ": 10, "effective_density_of_valence_states_at_300_K_per_cm3": 8.5e+20, "valence_top_at": "zone-boundary point k = (0, 0.5, 1)", "distance_to_the_next_valence_band_eV": 0.0}, "structure": {"cell": {"a": 6.987, "c": 21.741}, "sites": [["Fr", "6c", 0, 0, 0.1993], ["Ni", "3a", 0, 0, 0], ["Ni", "9e", 0.5, 0, 0], ["Se", "18h", 0.1615, 0.8385, 0.6121]], "relaxed_in": "r²SCAN+rVV10", "starting_structure": "a guess, made by putting other elements into another crystal's structure, with its cell estimated from like compounds, by learned potentials and a fit to DFT's volumes"}, "ground_state": {"method": "r²SCAN+rVV10", "program": "dft", "energy_above_hull_meV_per_atom": 2, "magnetic_order": "none"}, "notes_on_the_results": {"notes": ["HSE06 puts the valence top near k = (0.2, 0.4, 1), so the holes' masses may differ from these.", "The gap of these bands, 0.50 eV, is well under HSE06's with spin–orbit coupling, 0.97, but HSE06 can overstate the gaps of such compounds, so either may be the nearer.", "The remaining notes are on the crystal's structure and ground state.", "At its size, the gap in r²SCAN+rVV10 is typically 20 to 40% too narrow, by our tests, and can be under half the real one."], "on_the_method": {"known_error": "We have no test on bands as narrow as its holes', whose masses depend strongly on the functional, and whose real carriers often hop as small polarons."}}, "run_times": {"this_property": ["r²SCAN+rVV10 single point with band energies, 6 runs (12 atoms, 108 k-points): from 18 s (bands at 28 k-points) to 1.7 min (bands at 320 k-points) on 16 vCPUs (Intel Xeon), summing to 5.7 min.", "BoltzTraP2, band interpolation and Boltzmann transport (12 atoms, 6 bands, 517 irreducible k-points): 18 s on 4 vCPUs (Intel Xeon).", "Together these used 93 vCPU-minutes."]}}